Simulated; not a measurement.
{"series": "The slip by [0 1 0] on (0 0 1) in B20 crystals", "what_changes": "the crystal", "about": "These values are gathered from the members' own records, and the series may have further members that aren't given here. A pair of members is compared in the methods that have both. The methods disagree on it if two put it in opposite orders, each by more than any stated margin, and it's otherwise too close to tell if one is within that margin. Signs are counted likewise. A percentage is null where the mean size is within the margin. Agreement between methods doesn't show that they're right.", "quantities": [{"quantity": "the highest energy on the straight path, in mJ/m²", "methods_and_checks": ["r²SCAN relaxed a member in the DFT code, with plane waves and PAW, and any other functional is a single point on that structure, scaled to its own volume but for HSE06 and TASK. The energy of slip hasn't been checked against measurements."], "members": [{"member": "CoSi", "note": "For 4 of the structures r²SCAN's search found a state with moments on most atoms of an element, of up to 0.3 μB, and up to 0.2 meV an atom lower. The host isn't a magnet, so that was taken as the functional's error, and the state without spin is given.", "r2SCAN": 1862.0, "PBEsol": 1822.0, "RPBE": 1565.0, "LDA": 1871.0}, {"member": "RhSi", "r2SCAN": 1113.0, "PBEsol": 1156.0, "RPBE": 965.0, "LDA": 1159.0}], "agreement": {"margin": 5.0, "all methods": {"on_each_member's_sign": {"agree": 2, "disagree": 0}, "on_each_pair's_order": {"agree": 1, "disagree": 0}}, "PBEsol against r2SCAN": {"on_each_member's_sign": {"agree": 2, "disagree": 0}, "on_each_pair's_order": {"agree": 1, "disagree": 0}, "mean_difference": 1.5, "mean_absolute_difference_as_percent_of_the_mean_size": 2.8, "mean_absolute_difference_in_changes_between_members_as_percent_of_their_mean_size": 11.1}, "RPBE against r2SCAN": {"on_each_member's_sign": {"agree": 2, "disagree": 0}, "on_each_pair's_order": {"agree": 1, "disagree": 0}, "mean_difference": -222.0, "mean_absolute_difference_as_percent_of_the_mean_size": 15.0, "mean_absolute_difference_in_changes_between_members_as_percent_of_their_mean_size": 19.9}, "LDA against r2SCAN": {"on_each_member's_sign": {"agree": 2, "disagree": 0}, "on_each_pair's_order": {"agree": 1, "disagree": 0}, "mean_difference": 27.5, "mean_absolute_difference_as_percent_of_the_mean_size": 1.8, "mean_absolute_difference_in_changes_between_members_as_percent_of_their_mean_size": 4.9}}}]}